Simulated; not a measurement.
{"series": "Adsorption of Si2H6 on bixbyite Y₂O₃(111)", "what_changes": "how the surface is ended", "about": "These values are gathered from the members' own records, and the series may have further members that aren't given here. A pair of members is compared in the methods that have both. The methods disagree on it if two put it in opposite orders, each by more than any stated margin, and it's otherwise too close to tell if one is within that margin. Signs are counted likewise. A percentage is null where the mean size is within the margin. Agreement between methods doesn't show that they're right.", "quantities": [{"quantity": "adsorption energy, in eV", "methods_and_checks": ["Plane-wave PAW DFT, with one adsorbate in a periodic slab's cell. A learned potential proposed the poses, r²SCAN+rVV10 relaxed the best, and the other functionals took its lowest structure, which they relaxed again on metals and left as it was elsewhere, so another form may be lower in them. Each value is for the lowest structure found in which the adsorbate stays whole, counted from the clean slab and the free adsorbate, and is negative for binding. A member that reacted in every start, or in effect in its lowest structure, is missing. Reactions weren't searched for and no barrier was calculated, so a member with no remark on a lower product may be only metastable too. Members can also differ in their cell, as each one's coverage shows, and unlike surfaces in their slab's thickness and in how fully they're ended."], "members": [{"member": "bare bixbyite Y₂O₃(111)", "note": "0.5 per nm²; Si bonded to the surface's O at 1.69 Å; the search also met a lower product of a reaction, at -2.26 eV in r²SCAN+rVV10; its class is unchecked against measurements", "r²SCAN+rVV10": -1.43, "rev-vdW-DF2": -1.14, "RPBE-D3": -0.97, "HSE06-D3": -1.67, "ωB97M-V": -1.44}, {"member": "fluorinated bixbyite Y₂O₃(111), with 3.1 bridging F per nm²", "note": "0.5 per nm²; Si bonded to the surface's O at 1.79 Å; its class is unchecked against measurements", "r²SCAN+rVV10": -0.77, "rev-vdW-DF2": -0.49, "RPBE-D3": -0.32, "HSE06-D3": -0.98, "ωB97M-V": -0.75}, {"member": "hydroxylated bixbyite Y₂O₃(111), with 3.1 bridging OH per nm²", "note": "0.5 per nm²; Si bonded to the surface's O at 1.69 Å; its class is unchecked against measurements", "r²SCAN+rVV10": -1.19, "rev-vdW-DF2": -0.88, "RPBE-D3": -0.74, "HSE06-D3": -1.45, "ωB97M-V": -1.17}], "agreement": {"margin": 0.05, "all methods": {"on_each_member's_sign": {"agree": 3, "disagree": 0}, "on_each_pair's_order": {"agree": 3, "disagree": 0}}, "rev-vdW-DF2 against r²SCAN+rVV10": {"on_each_member's_sign": {"agree": 3, "disagree": 0}, "on_each_pair's_order": {"agree": 3, "disagree": 0}, "mean_difference": 0.293, "mean_absolute_difference_as_percent_of_the_mean_size": 26.0, "mean_absolute_difference_in_changes_between_members_as_percent_of_their_mean_size": 4.5}, "RPBE-D3 against r²SCAN+rVV10": {"on_each_member's_sign": {"agree": 3, "disagree": 0}, "on_each_pair's_order": {"agree": 3, "disagree": 0}, "mean_difference": 0.453, "mean_absolute_difference_as_percent_of_the_mean_size": 40.1, "mean_absolute_difference_in_changes_between_members_as_percent_of_their_mean_size": 1.5}, "HSE06-D3 against r²SCAN+rVV10": {"on_each_member's_sign": {"agree": 3, "disagree": 0}, "on_each_pair's_order": {"agree": 3, "disagree": 0}, "mean_difference": -0.237, "mean_absolute_difference_as_percent_of_the_mean_size": 20.9, "mean_absolute_difference_in_changes_between_members_as_percent_of_their_mean_size": 7.6}, "ωB97M-V against r²SCAN+rVV10": {"on_each_member's_sign": {"agree": 3, "disagree": 0}, "on_each_pair's_order": {"agree": 3, "disagree": 0}, "mean_difference": 0.01, "mean_absolute_difference_as_percent_of_the_mean_size": 1.5, "mean_absolute_difference_in_changes_between_members_as_percent_of_their_mean_size": 4.5}}}]}